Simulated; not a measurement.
{"formula": "HfZrB3", "space_group": "Cmcm", "property": "Bader charges", "method": {"name": "r²SCAN, with Bader's analysis of the density", "program": "our DFT code", "known_error": "In our tests on over 100 crystals, our DFT code's and VASP's mean charges of an element differed by 0.01 e in the median, and by about 0.3 e at most, in perchlorates, where our DFT code's match a calculation with all the electrons."}, "notes": ["Sites are numbered by element in the order of the structure's list, and are given only where an element's atoms differ by 0.05 e or more.", "A Bader charge is not an oxidation state: in a salt it's usually smaller, and in an alloy it also counts how the atoms share the space.", "Our own script averages the atoms' charges, and gives any maximum of the density on a bond between two like atoms of a non-metal or metalloid to those atoms.", "Electrons between the atoms, as in an electride, count as an atom's unless the density has a maximum there.", "The values leave out spin–orbit coupling."], "structure": {"cell": {"a": 3.522, "b": 20.188, "c": 3.187}, "sites": [["Hf", "4c", 0, 0.2027, 0.25], ["Zr", "4c", 0, 0.9318, 0.25], ["B", "4c", 0, 0.3388, 0.25], ["B", "4c", 0, 0.5227, 0.25], ["B", "4c", 0, 0.6142, 0.25]], "relaxed_in": "r²SCAN", "starting_structure": "a guess, made by putting other elements into another crystal's structure, and relaxing or resizing it with learned potentials"}, "values": {"mean_charges_e": {"Hf": 1.28, "Zr": 1.67, "B": -0.98}, "charges_of_unlike_sites_e": {"B1": -1.23, "B2": -0.84, "B3": -0.88}, "mean_basin_volumes_Å3": {"Hf": 14.0, "Zr": 11.8, "B": 10.3}}, "ground_state": {"method": "r²SCAN", "program": "our DFT code", "energy_above_hull_meV_per_atom": 16, "magnetic_order": "none"}, "run_times": {"this_property": ["Our DFT code, r²SCAN single point with Bader charges (10 atoms, 832 k-points): 21 s on 4 vCPUs (AMD EPYC)."]}}